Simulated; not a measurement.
{"title": "Diffusion of Zn through hexagonal NbN, as an interstitial", "series": ["Guests in hexagonal NbN, between the sites", "Zn in conducting nitrides, between the sites"], "method": "Plane-wave PAW DFT in our DFT code, in a neutral periodic cell of the ideal crystal, of fixed size, at 0 K, with no zero-point energy or spin–orbit coupling. The learned potential PET-OMat-S 1.0 proposed starting structures, and gives none of the values. r²SCAN relaxed them with quicker settings: a 2×2×2 k-mesh, a smearing of 0.2 eV, coarser grids, larger cores for a host's late metals, and plane waves that fade out around 390 eV. r²SCAN's energies are single points at those structures, on a 6×6×6 mesh (interpolated from a coarser one) with that cutoff at 510 eV and a search for lower electronic and magnetic states, and are extrapolated from a smearing of 0.1 eV to none. PBEsol, RPBE and optB86b-vdW gave single points on the coarse mesh, with spin only where r²SCAN has moments and with those structures stretched to each one's own lattice, and take r²SCAN's correction for the mesh.", "search": "The potential found 6 forms and tried 62 paths between them. r²SCAN then made 13 relaxations, screened the saddles that could matter by single points, and made 5 climbing-image elastic bands, from bent starts. No saddle's vibrations were calculated. The search lets the guest push out a host atom that stays near, but adds no other defect to the ideal crystal. This is diffusion through the perfect lattice, while in a real film grain boundaries are often much faster.", "definitions": "The migration barrier is the highest saddle of the lowest path found on which the guest can travel without end, over the defect's lowest form. The highest saddle over the guest's own element is the solution energy plus the barrier. The guest comes from hexagonal close-packed Zn. A relaxation volume is by how much the defect would swell the crystal at a fixed shape (which the bulk modulus also assumes), and directions are on the conventional cell's three axes.", "known_errors": "Interstitials' barriers in compounds haven't been checked against measurements. In tests, a final mesh 1.6 times as dense moved 9 barriers by 0.01 eV on average (0.4% of their size, and 0.03 eV at most), and 21 vacancies' formation energies by 0.03 eV on average (1.4% of their size, and 0.13 eV at most). Cells of twice the size moved 14 barriers by 0.09 eV on average (3.0% of their size, and 0.39 eV at most), and 12 vacancies' formation energies by 0.07 eV on average (2.3% of their size, and 0.29 eV at most). VASP in our DFT code's place moved 7 barriers by 0.01 eV on average (0.3% of their size, and 0.02 eV at most), and 4 vacancies' formation energies by 0.01 eV on average (0.3% of their size, and 0.02 eV at most). The search can miss a lower path or form. Of 53 routes that a test searched again, twice as hard and with other potentials, 4 ended with a saddle or a resting form over 0.1 eV lower, and 2 with one that much higher, by up to 23% of the barrier. ", "host": {"name": "hexagonal NbN", "structure": "WC type", "space_group": "P-6m2 (187)", "r²SCAN lattice constants, Å": [2.953, 2.953, 2.876], "r²SCAN bulk modulus, GPa": 332, "supercell": "128 sites, at least 11.5 Å from their images", "formation energy, eV per atom": {"r²SCAN": -1.33, "PBEsol": -1.33, "RPBE": -0.95, "optB86b-vdW": -1.34}, "r²SCAN mean Bader charges, e": {"Nb": 1.59, "N": -1.59}, "r²SCAN chemical potentials, in eV from the pure elements'": {"Nb-rich": {"Nb": 0.0, "N": -2.66}, "N-rich": {"Nb": -2.66, "N": 0.0}}}, "values": {"migration barrier, eV": {"r²SCAN": 3.3, "PBEsol": 3.24, "RPBE": 2.79, "optB86b-vdW": 3.15}, "solution energy, eV": {"r²SCAN": 8.24, "PBEsol": 8.28, "RPBE": 8.23, "optB86b-vdW": 8.26}, "highest saddle over the guest's own element, eV": {"r²SCAN": 11.55, "PBEsol": 11.52, "RPBE": 11.03, "optB86b-vdW": 11.41}, "directions": "That barrier is for travel within the (0 0 1) plane or any equivalent.", "migration barrier in all three dimensions (an upper bound), eV": {"r²SCAN": 4.15, "PBEsol": 4.13, "RPBE": 3.78, "optB86b-vdW": 4.01}, "agreement": "r²SCAN, PBEsol, RPBE and optB86b-vdW put the migration barrier from 2.79 to 3.30 eV, a spread of 15% of r²SCAN's value."}, "rates": {"about": "Each is log₁₀ of a rate in s⁻¹, as ν exp(−E/kT) with that functional's energy. ν is 5.4 THz, the frequency in a sine-shaped well of the limiting hop's r²SCAN height, length and mass. That leaves out the entropy and the number of equivalent hops, which can add two or more decades, and an error of 0.1 eV is 0.75 decades at 400 °C.", "one interstitial's passages over the highest saddle": {"100 °C": {"r²SCAN": -31.9, "PBEsol": -31.0, "RPBE": -25.0, "optB86b-vdW": -29.8}, "400 °C": {"r²SCAN": -12.0, "PBEsol": -11.5, "RPBE": -8.2, "optB86b-vdW": -10.8}, "800 °C": {"r²SCAN": -2.8, "PBEsol": -2.5, "RPBE": -0.4, "optB86b-vdW": -2.0}}}, "the lowest form, in r²SCAN": {"form": "The guest lies off the sites, 1.7 Å from the nearest.", "guest's nearest atoms' distances, Å": {"N": [1.87, 1.87, 1.87], "Nb": [2.38, 2.38, 2.38, 2.38, 2.38, 2.38]}, "guest's Bader charge, e": 0.16, "guest's Bader volume, Å³": 8.7, "guest's moment, μB": 0.0, "relaxation volume, Å³": 15.8, "atoms around the guest (x y z from it, Å)": "N -1.62 0.93 0.00; N 0.00 -1.87 0.00; N 1.62 0.93 0.00; Nb -1.59 -0.92 -1.52; Nb 0.00 1.83 -1.52; Nb 1.59 -0.92 -1.52; Nb -1.59 -0.92 1.52; Nb 1.59 -0.92 1.52; Nb 0.00 1.83 1.52; N -1.49 0.86 -2.89; N 0.00 -1.72 -2.89; N 1.49 0.86 -2.89; N -1.49 0.86 2.89; N 0.00 -1.72 2.89; N 1.49 0.86 2.89; N -2.97 -1.72 0.00; N 0.00 3.44 0.00; N 2.98 -1.72 0.00"}, "the highest saddle, in r²SCAN": {"on a hop in which": "the guest moves 1.88 Å, an atom of Nb moves 1.49 Å and an atom of Nb moves 1.04 Å", "guest's nearest atoms' distances, Å": {"N": [1.85, 1.85], "Nb": [2.27, 2.33]}, "guest's Bader charge, e": 0.41, "guest's Bader volume, Å³": 9.7, "guest's moment, μB": 0.0, "relaxation volume, Å³": 23.4, "atoms around the guest (x y z from it, Å)": "N 0.75 1.51 0.77; N -0.93 -1.40 0.77; Nb 0.89 -0.52 -2.03; Nb 0.77 -0.45 2.15; Nb -0.79 2.23 -0.83; Nb -2.32 -0.44 -0.83; N -2.26 1.30 0.63; N 2.27 -1.31 0.76; N -0.98 -1.37 -2.29; N 0.70 1.54 -2.29; Nb -0.77 2.17 2.09; Nb -2.27 -0.43 2.09; Nb 2.18 2.16 -0.81; Nb -0.78 -2.97 -0.81; N -2.28 1.32 -2.25"}, "path": {"about": "Energies here are r²SCAN's with the quicker settings, over form A, which is the lowest with the final ones. These hops can be repeated without end, and each round advances the guest by 2.56 Å along [2 1 0] on average.", "forms": {"A": {"energy, eV": 0.0, "form": "The guest lies off the sites, 1.7 Å from the nearest."}, "B": {"energy, eV": 2.17, "form": "The guest is on a site of Nb, 0.66 Å from its centre. Empty or shared site: Nb (3.5 Å from the guest). An atom of Nb (2.2 Å from the guest) lies off the sites, 2.01 Å from an atom of N. An atom of Nb (4.6 Å from the guest) lies off the sites, 1.93 Å from an atom of N."}}, "hops": [{"from": "A", "to": "B", "in which": "the guest moves 1.88 Å, an atom of Nb moves 1.49 Å and an atom of Nb moves 1.04 Å", "top, eV": 3.3}, {"from": "B", "to": "A", "in which": "the guest moves 1.88 Å, an atom of Nb moves 1.49 Å and an atom of Nb moves 1.04 Å", "top, eV": 3.3}]}, "run_times": ["r²SCAN relaxation of the perfect supercell, in our DFT code (128 atoms): 78 s on 16 vCPUs (AMD EPYC).", "r²SCAN single points at the full cutoff, on the fine mesh with a search for lower electronic states, and on the coarse mesh, in our DFT code (128 atoms): 542 s on 16 vCPUs (AMD EPYC).", "single points in PBEsol, RPBE, optB86b-vdW, in our DFT code (128 atoms): 111 s on 8 vCPUs (AMD EPYC).", "relaxations of a reference crystal or molecule in each functional, in our DFT code, 8 runs (1 to 2 atoms): 7 to 19 s each on 8 vCPUs (AMD EPYC).", "a search for forms and paths with the learned potential PET-OMat-S 1.0, which only proposes structures (129 atoms): 4,270 s on 8 vCPUs (AMD EPYC).", "a stretch of the search for the lowest path, which is many r²SCAN relaxations and elastic bands, in our DFT code (129 atoms): 145 s on one H100.", "r²SCAN single points at the full cutoff, on the fine mesh with a search for lower electronic states, and on the coarse mesh, in our DFT code, 3 runs (129 atoms): 35 to 38 s each on one H100.", "single points in PBEsol, RPBE, optB86b-vdW, in our DFT code (129 atoms): 23 s on one H100."]}